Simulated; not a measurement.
{"material": "P-4m2 AlInAs₂(001) [zincblende (100)] on Fm-3m LiCl(100)", "family": "junctions of semiconductors and insulators", "design": {"substrate": "LiCl", "film": "AlInAs2", "fit": 1}, "method": "One abrupt interface between two stoichiometric slabs in vacuum, at 0 K, with the film strained to the substrate. Indices are on the axes of each space group's standard setting. Each crystal was relaxed beforehand in r²SCAN+rVV10 in VASP. The learned potential PET-MAD ranked its faces and endings, and with D3 chose the arrangement, and but for magnetic metals and some other magnets set the film's thinning and inner displacements and each slab's far face, which DFT holds as they are. r²SCAN+rVV10 in our DFT code (PAW, 480 eV, dipole correction) relaxed up to 6 Å on each side of the interface, and the same atoms of each slab alone, for up to three pairs of endings. The values are those of the pair with the highest work of separation less the cost of its two cuts, which is the potential's less what the bare slabs gain in DFT. Band edges are those of the unstrained bulk crystals in HSE06, plus any spin–orbit shift from r²SCAN in VASP, lined up by the atoms' potentials in each slab's middle, and followed to the interface along any field there.", "check_against_measurements": {"summary": "The valence offsets were compared with published measurements on 103 pairs, whatever face was measured, and the conduction offsets on 40, many of them derived from measured gaps. They were 0.91 and 0.93 eV off (root mean square). Half of the valence offsets were within 0.38 eV, but 19 missed by over 1 eV, and the worst by 3.9 eV. Sorted afterwards, those with a face that is said to be made neutral by a partly filled plane, or with a warning of a field, did no better than predicting no change, and those with a gap of over 6 eV were about 1.2 eV off. The work and the dipole are unchecked. About a fifth of the library was added after this comparison: most of its magnets, ordered alloys and semimetals, every crystal of over 24 atoms, and those with Pr, Nd or a noble gas.", "properties": {"valence offset": {"bar": "missed, with a mean error in a change of 0.92 eV, against a bar of 0.35 and 1.76 for predicting no change", "least_change_taken_as_resolved": "0.95 eV"}, "conduction offset": {"bar": "missed, with a mean error in a change of 0.70 eV, against a bar of 0.35 and 1.42 for predicting no change", "least_change_taken_as_resolved": "0.95 eV"}}}, "warnings": ["Under this face, AlInAs₂'s ordered cell has planes with unlike shares of In and Al, where a random alloy's are alike. So its bare levels and the values belong to this ordering and ending, and needn't be the alloy's.", "AlInAs₂ is a small ordered cell, which stands for a crystal whose mixed atoms are usually disordered. Its gap and band edges may differ from a random one's by a few tenths of an eV.", "Nothing tests how far the two crystals would react in time, or whether this interface could be grown. Other faces, endings or oxygen contents can give very different values."], "caution": "Some of these results are doubtful; see the notes after them.", "substrate": {"formula": "LiCl", "space_group": "Fm-3m", "lattice_lengths_A": [5.083, 5.083, 5.083], "face": "(100)", "cells_in_the_ending": 1, "outer_planes_before_relaxing": "LiCl, LiCl at 2.5 Å", "on_the_relaxed_bare_face": "each element's outermost atom lies at a depth of 0.0 Å for Cl and 0.2 Å for Li", "hse06_gap_eV": 7.89, "r2scan_rvv10_gap_without_spin_orbit_coupling_eV": 7.33, "spin_orbit_coupling_included": false, "bare_ionisation_energy_eV": 7.84, "bare_electron_affinity_eV": -0.06}, "film": {"formula": "AlInAs2", "space_group": "P-4m2", "lattice_lengths_A": [4.14, 4.14, 5.898], "face": "(001)", "cells_in_the_ending": 2, "outer_planes_before_relaxing": "In, As₂ at 1.6 Å, Al₂ at 2.9 Å", "on_the_relaxed_bare_face": "each element's outermost atom lies at a depth of 0.0 Å for In, 0.3 Å for As and 1.8 Å for Al", "note": "The lattice lengths are the unstrained crystal's, and the bare levels the strained film's.", "hse06_gap_eV": 1.4, "r2scan_rvv10_gap_without_spin_orbit_coupling_eV": 1.22, "spin_orbit_coupling_included": true, "bare_ionisation_energy_eV": 4.72, "bare_electron_affinity_eV": 3.32}, "fit": "4 cells of AlInAs₂(001) on 5 of LiCl(100), with [010] along [01-3], in 64.6 Å² and 144 atoms; the film is strained by −2.9% and −2.9% in the plane and +3.1% along its normal", "values": {"valence_offset_eV": 3.68, "conduction_offset_eV": -2.82, "work_of_separation_J_per_m2": 0.26, "shortest_distance_across_A": 3.0, "interface_dipole_eV": 0.56, "alignment": "straddling (type I), with the lower conduction edge in AlInAs₂ and the higher valence edge in AlInAs₂"}, "standard_errors": {}, "definitions": {"valence_offset_eV": "The film's valence edge less the substrate's.", "conduction_offset_eV": "The film's conduction edge less the substrate's.", "work_of_separation_J_per_m2": "The energy to part the interface into two relaxed slabs, with the film still strained.", "shortest_distance_across_A": "The shortest distance between an atom of the substrate and one of the film.", "interface_dipole_eV": "How far joining raises the film's levels against the substrate's, from where a common vacuum level puts them."}, "search": ["the learned potential PET-MAD, with D3's dispersion, relaxed 32 placings, and has a work of separation of 0.34 J/m² for this one", "LiCl ends, before relaxing and in one cell of its face, in LiCl, LiCl at 2.5 Å", "AlInAs₂(001) is made neutral by a partly filled outer plane, and ends, before relaxing and in 2 cells of its face, in In, As₂ at 1.6 Å, Al₂ at 2.9 Å", "AlInAs₂'s indices are on its ordered cell's axes, and its (001) is the (100) face of its parent zincblende"], "other_endings": [], "bonding": "shortest distance across 3.00 Å (In–Cl, the film's atom first); contacts within 1.17 times their covalent radii and 0.7 Å of both atoms' shortest: none", "structure": {"cell_A": [[3.594, 7.188, 0.0], [-7.188, 3.594, 0.0], [0.0, 0.0, 56.0]], "symbols": "Li Cl Li Cl Li Cl Li Cl Li Cl Li Cl Li Cl Li Cl Li Cl Li Cl Li Cl Li Cl Li Cl Li Cl Li Cl Li Cl Li Cl Li Cl Li Cl Li Cl Li Cl Li Cl Li Cl Li Cl Li Cl Li Cl Li Cl Li Cl Li Cl Li Cl Li Cl Li Cl Li Cl Li Cl Li Cl Li Cl Li Cl Li Cl Li Cl Li Cl In As As Al Al As As In In As As Al Al As As In In As As Al Al As As In In As As Al Al As As In In As As Al Al As As In In As As Al Al As As In In As As Al Al As As In In As As Al Al As As In", "substrate_atoms": 80, "positions_from_the_learned_potential_A": [[-1.79, 5.39, 6.82], [-3.59, 3.59, 6.64], [-3.58, 3.6, 9.18], [-1.8, 5.39, 9.25], [-1.8, 5.39, 11.77], [-3.59, 3.59, 11.77], [-3.59, 3.59, 14.31], [-1.8, 5.39, 14.31], [-1.8, 5.39, 16.85], [-3.59, 3.59, 16.85], [-3.59, 3.59, 19.39], [-1.8, 5.39, 19.39], [-1.79, 5.38, 21.82], [-3.54, 3.6, 22.03], [-3.74, 3.6, 24.63], [-1.77, 5.49, 24.79], [-1.79, 8.99, 6.82], [-3.59, 7.19, 6.64], [-3.58, 7.19, 9.18], [-1.8, 8.98, 9.25], [-1.8, 8.98, 11.77], [-3.59, 7.19, 11.77], [-3.59, 7.19, 14.31], [-1.8, 8.98, 14.31], [-1.8, 8.98, 16.85], [-3.59, 7.19, 16.85], [-3.59, 7.19, 19.39], [-1.8, 8.98, 19.39], [-1.77, 9.01, 21.91], [-3.58, 7.16, 21.89], [-3.64, 7.28, 24.23], [-1.82, 9.0, 24.38], [-5.39, 5.39, 6.82], [-3.59, 10.78, 6.64], [-7.18, 3.6, 9.18], [-5.39, 5.39, 9.25], [-5.39, 5.39, 11.77], [0.0, 0.0, 11.77], [0.0, 0.0, 14.31], [-5.39, 5.39, 14.31], [-5.39, 5.39, 16.85], [0.0, 0.0, 16.85], [0.0, 0.0, 19.39], [-5.39, 5.39, 19.39], [-5.39, 5.4, 21.95], [-0.02, 0.04, 21.89], [-3.55, 10.69, 24.23], [-5.39, 5.4, 24.53], [1.8, 5.39, 6.82], [0.0, 3.59, 6.64], [0.01, 3.6, 9.18], [1.8, 5.39, 9.25], [1.8, 5.39, 11.77], [-0.0, 3.59, 11.77], [-0.0, 3.59, 14.31], [1.8, 5.39, 14.31], [1.8, 5.39, 16.85], [-0.0, 3.59, 16.85], [-0.0, 3.59, 19.39], [1.8, 5.39, 19.39], [1.76, 5.38, 21.91], [-0.05, 3.59, 22.03], [0.13, 3.61, 24.62], [1.83, 5.39, 24.39], [-1.79, 1.8, 6.82], [0.0, 7.19, 6.64], [0.01, 7.19, 9.18], [-1.8, 1.79, 9.25], [-1.8, 1.8, 11.77], [-0.0, 7.19, 11.77], [-0.0, 7.19, 14.31], [-1.8, 1.8, 14.31], [-1.8, 1.8, 16.85], [-0.0, 7.19, 16.85], [-0.0, 7.19, 19.39], [-1.8, 1.8, 19.39], [-1.8, 1.83, 21.82], [0.0, 7.19, 21.95], [0.0, 7.2, 24.37], [-1.82, 1.72, 24.79], [0.91, 4.53, 49.36], [-1.28, 5.63, 49.09], [-4.08, 7.04, 49.09], [-5.37, 5.43, 47.63], [-1.78, 3.64, 47.63], [-3.59, 4.52, 46.21], [-1.77, 8.15, 46.21], [0.91, 4.54, 44.57], [-2.68, 6.34, 44.57], [-0.89, 5.43, 42.92], [-4.48, 7.23, 42.92], [-5.38, 5.43, 41.53], [-1.78, 3.64, 41.53], [-3.58, 4.54, 40.13], [-1.78, 8.13, 40.13], [0.91, 4.54, 38.49], [-2.68, 6.34, 38.49], [-0.89, 5.43, 36.84], [-4.48, 7.23, 36.84], [-5.38, 5.43, 35.45], [-1.78, 3.64, 35.45], [-3.58, 4.54, 34.05], [-1.78, 8.13, 34.05], [0.91, 4.54, 32.4], [-2.68, 6.34, 32.4], [-0.91, 5.43, 30.78], [-4.46, 7.22, 30.76], [-5.38, 5.44, 29.32], [-1.79, 3.64, 29.36], [-3.79, 4.1, 27.9], [-1.58, 8.47, 27.92], [-2.53, 6.21, 27.42], [-4.48, 2.73, 49.36], [-6.67, 3.83, 49.09], [-2.28, 1.65, 49.09], [0.02, 7.23, 47.63], [-3.58, 9.03, 47.63], [1.8, 6.32, 46.21], [0.03, 2.76, 46.21], [-4.48, 2.74, 44.57], [-0.88, 0.94, 44.57], [-6.28, 3.64, 42.92], [-2.68, 1.84, 42.92], [0.01, 7.23, 41.53], [-3.58, 9.03, 41.53], [1.81, 6.34, 40.13], [0.01, 2.74, 40.13], [-4.48, 2.74, 38.49], [-0.88, 0.94, 38.49], [-6.28, 3.64, 36.84], [-2.68, 1.84, 36.84], [0.01, 7.23, 35.45], [-3.58, 9.03, 35.45], [1.81, 6.34, 34.05], [0.01, 2.74, 34.05], [-4.48, 2.74, 32.4], [-0.88, 0.94, 32.4], [-6.29, 3.65, 30.76], [-2.66, 1.84, 30.78], [0.01, 7.23, 29.39], [-3.58, 9.03, 29.34], [1.61, 5.99, 27.93], [0.21, 3.18, 27.89], [-1.03, 1.06, 27.41]], "relaxed_positions_A": [[-1.79, 5.39, 6.82], [-3.59, 3.59, 6.64], [-3.58, 3.6, 9.18], [-1.8, 5.39, 9.25], [-1.8, 5.39, 11.77], [-3.59, 3.59, 11.77], [-3.59, 3.59, 14.31], [-1.8, 5.39, 14.31], [-1.8, 5.39, 16.85], [-3.59, 3.59, 16.85], [-3.59, 3.59, 19.39], [-1.8, 5.39, 19.39], [-1.79, 5.36, 21.92], [-3.56, 3.61, 21.98], [-3.7, 3.61, 24.74], [-1.78, 5.47, 24.68], [-1.79, 8.99, 6.82], [-3.59, 7.19, 6.64], [-3.58, 7.19, 9.18], [-1.8, 8.98, 9.25], [-1.8, 8.98, 11.77], [-3.59, 7.19, 11.77], [-3.59, 7.19, 14.31], [-1.8, 8.98, 14.31], [-1.8, 8.98, 16.85], [-3.59, 7.19, 16.85], [-3.59, 7.19, 19.39], [-1.8, 8.98, 19.39], [-1.76, 9.02, 21.93], [-3.58, 7.16, 21.88], [-3.63, 7.26, 24.24], [-1.82, 9.0, 24.38], [-5.39, 5.39, 6.82], [-3.59, 10.78, 6.64], [-7.18, 3.6, 9.18], [-5.39, 5.39, 9.25], [-5.39, 5.39, 11.77], [0.0, 0.0, 11.77], [0.0, 0.0, 14.31], [-5.39, 5.39, 14.31], [-5.39, 5.39, 16.85], [0.0, 0.0, 16.85], [0.0, 0.0, 19.39], [-5.39, 5.39, 19.39], [-5.39, 5.39, 21.98], [-0.02, 0.03, 21.88], [-3.56, 10.7, 24.24], [-5.39, 5.39, 24.5], [1.8, 5.39, 6.82], [0.0, 3.59, 6.64], [0.01, 3.6, 9.18], [1.8, 5.39, 9.25], [1.8, 5.39, 11.77], [0.0, 3.59, 11.77], [0.0, 3.59, 14.31], [1.8, 5.39, 14.31], [1.8, 5.39, 16.85], [0.0, 3.59, 16.85], [0.0, 3.59, 19.39], [1.8, 5.39, 19.39], [1.76, 5.37, 21.93], [-0.03, 3.59, 21.98], [0.1, 3.6, 24.74], [1.82, 5.38, 24.38], [-1.79, 1.8, 6.82], [0.0, 7.19, 6.64], [0.01, 7.19, 9.18], [-1.8, 1.79, 9.25], [-1.8, 1.8, 11.77], [0.0, 7.19, 11.77], [0.0, 7.19, 14.31], [-1.8, 1.8, 14.31], [-1.8, 1.8, 16.85], [0.0, 7.19, 16.85], [0.0, 7.19, 19.39], [-1.8, 1.8, 19.39], [-1.8, 1.84, 21.92], [0.0, 7.19, 21.93], [0.0, 7.19, 24.38], [-1.82, 1.74, 24.68], [0.91, 4.52, 49.41], [-1.28, 5.63, 49.14], [-4.08, 7.03, 49.14], [-5.38, 5.43, 47.68], [-1.78, 3.63, 47.68], [-3.59, 4.51, 46.26], [-1.77, 8.14, 46.26], [0.91, 4.53, 44.62], [-2.68, 6.33, 44.62], [-0.89, 5.43, 42.97], [-4.48, 7.22, 42.97], [-5.38, 5.43, 41.58], [-1.79, 3.63, 41.58], [-3.58, 4.53, 40.18], [-1.78, 8.13, 40.18], [0.91, 4.53, 38.54], [-2.68, 6.33, 38.54], [-0.89, 5.43, 36.89], [-4.48, 7.22, 36.89], [-5.38, 5.43, 35.49], [-1.79, 3.63, 35.49], [-3.58, 4.53, 34.1], [-1.78, 8.13, 34.1], [0.91, 4.53, 32.45], [-2.68, 6.33, 32.45], [-0.91, 5.43, 30.82], [-4.46, 7.2, 30.8], [-5.38, 5.43, 29.35], [-1.79, 3.63, 29.39], [-3.78, 4.09, 27.9], [-1.57, 8.5, 27.95], [-2.57, 6.25, 27.48], [-4.48, 2.72, 49.41], [-6.67, 3.83, 49.14], [-2.28, 1.64, 49.14], [0.02, 7.22, 47.68], [-3.58, 9.02, 47.68], [1.8, 6.31, 46.26], [0.03, 2.75, 46.26], [-4.48, 2.74, 44.62], [-0.89, 0.94, 44.62], [-6.28, 3.63, 42.97], [-2.68, 1.83, 42.97], [0.01, 7.22, 41.58], [-3.58, 9.02, 41.58], [1.81, 6.33, 40.18], [0.01, 2.73, 40.18], [-4.48, 2.74, 38.54], [-0.89, 0.94, 38.54], [-6.28, 3.63, 36.89], [-2.68, 1.83, 36.89], [0.01, 7.22, 35.49], [-3.58, 9.02, 35.49], [1.81, 6.33, 34.1], [0.01, 2.73, 34.1], [-4.48, 2.74, 32.45], [-0.89, 0.94, 32.45], [-6.3, 3.65, 30.8], [-2.66, 1.84, 30.82], [0.01, 7.22, 29.43], [-3.58, 9.02, 29.4], [1.6, 5.95, 27.95], [0.21, 3.17, 27.89], [-1.0, 1.01, 27.47]], "largest_force_eV_per_A": 0.042}, "notes_on_the_results": {"known_limit": "Our DFT code often warns that a k-mesh, which is shifted off Γ, lacks the crystal's symmetry. For 107 bulk crystals with that warning, the HSE06 gaps were within 0.1 eV of VASP's. Its effect on the slabs is untested. ", "warnings": ["AlInAs₂'s bare levels, and so the dipole, are those of its partly filled plane, and may be far from a real surface's. So may the line-up, where the crystals hardly bond.", "Alone, the slab of AlInAs₂ has rearranged, moving an atom of In by 1.2 Å, much as in the joined cell. Its bare levels are that slab's, and the work is measured against it."]}, "run_times": ["structure search with the learned potential PET-MAD and D3 (144 atoms): 231 s on 16 vCPUs (Intel Xeon).", "r²SCAN+rVV10 potentials and edges of a bulk crystal in our DFT code, 2 runs (2 to 4 atoms): 4 to 7 s each on 16 vCPUs (AMD EPYC).", "HSE06 band edges of a bulk crystal in our DFT code, 2 runs (2 to 4 atoms): 4 to 7 s each on 16 vCPUs (AMD EPYC).", "r²SCAN+rVV10 relaxation of a slab in our DFT code, 3 runs (64 to 144 atoms): 23 to 199 s each on 16 vCPUs (Intel Xeon).", "r²SCAN+rVV10 single point of a slab in our DFT code, 3 runs (64 to 144 atoms): 45 to 183 s each on 16 vCPUs (Intel Xeon)."]}